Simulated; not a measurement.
{"formula": "Ta2CTe2", "space_group": "R-3m", "property": "plasma frequency and Fermi velocity", "method": {"name": "r²SCAN+rVV10", "program": "The DFT code and BoltzTraP2 26.3.1", "known_error": "In our tests on 28 metals, its plasma frequencies missed the measured ones by 13% in the median and were mostly too high, most of all in the magnets Fe and FeSn, at 1.7 and 2.6 times the measured."}, "notes": ["BoltzTraP2 interpolated the bands from 5753 irreducible k-points. The sums over the Fermi surface are at 300 K, without spin–orbit coupling. The plasma frequency is Drude's, unscreened. All electrons are taken to have one mean free path λ, which isn't calculated. Correlations that make electrons heavier are left out."], "structure": {"cell": {"a": 3.42, "c": 29.803}, "sites": [["Ta", "6c", 0, 0, 0.3701], ["C", "3a", 0, 0, 0], ["Te", "6c", 0, 0, 0.2292]], "relaxed_in": "r²SCAN+rVV10", "starting_structure": "a guess, made by putting other elements into another crystal's structure, and relaxing or resizing it with learned potentials"}, "values": {"plasma_frequency_eV": 2.54, "rms_fermi_velocity_1e5_m_per_s": 4.79, "resistivity_times_mean_free_path_1e-16_ohm_m2": 40.5, "lowest_plasma_frequency_eV": 0.75, "highest_plasma_frequency_eV": 3.06, "resistivity_times_mean_free_path_along_best_axis_1e-16_ohm_m2": 27.9, "resistivity_times_mean_free_path_along_worst_axis_1e-16_ohm_m2": 426}, "ground_state": {"method": "r²SCAN+rVV10", "program": "dft", "energy_above_hull_meV_per_atom": 9, "magnetic_order": "none"}, "notes_on_the_results": {"notes": ["The plasma frequency is 3.06 eV in the ab plane and 0.75 along c, with a root mean square of 2.54. On their own k-mesh, these sums have 0.22 states per eV and atom at the Fermi level.", "The resistivity times λ is 27.9 × 10⁻¹⁶ Ω m² in the ab plane and 426 along c, with a harmonic mean of 40.5.", "The remaining notes are on the crystal's structure and ground state.", "The crystal lies 9 meV per atom above another structure of this formula, one built by analogy with a form of Ta₂CS₂, in space group P-3m1."]}, "run_times": {"this_property": ["r²SCAN+rVV10 single point with band energies, 2 runs (5 atoms, 432 k-points): 11 s (bands at 88 k-points) and 13 s (bands at 256 k-points) on 4 vCPUs (Intel Xeon).", "r²SCAN+rVV10 single point with band energies, 8 runs (5 atoms, 432 k-points): from 7 s (bands at 595 k-points) to 21 s (bands at 2,877 k-points) on 16 vCPUs (Intel Xeon), summing to 94 s.", "BoltzTraP2, band interpolation and Boltzmann transport, 4 runs (5 atoms, 4 bands): from 5 s (88 irreducible k-points) to 23 s (1,909 irreducible k-points) on 4 vCPUs (AMD EPYC), summing to 41 s.", "BoltzTraP2, band interpolation and Boltzmann transport (5 atoms, 4 bands, 5,753 irreducible k-points): 3.3 min on 32 vCPUs (Intel Xeon).", "Together these used 2.2 vCPU-hours."]}}